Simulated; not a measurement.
{"reaction": "Ru(cymene)(tmm) + CH3 → Ru(cyclo[C(CH(CH2)(CH3))CHCHC(CH3)CHCH])(tmm) + CH4", "what": "Abstraction in the gas: CH3 takes H from C.", "abbreviations": {"tmm": "trimethylenemethane, C4H6", "cymene": "p-cymene, C10H14"}, "about": "One reaction of two uncharged molecules in the gas. The first is a precursor for atomic layer or chemical vapour deposition, a fragment of one or the product of its earlier exchanges, and the other a co-reactant, etchant, by-product or radical that it may meet. Such reactions run where doses overlap, and are only analogues of those on a surface. The reaction was listed by rule, so the same pair may react faster in another way, and its molecules may never have been made. Each is taken as a monomer, though some, such as BH3 and many of Al's, dimerise. Formulas show which atoms are joined, and no multiple bonds.", "method": {"program": "PySCF 2.15.1, in Gaussian basis sets with density fitting. Elements beyond Kr have scalar-relativistic core potentials, and lighter ones no relativity.", "search": "The learned potential OrbMol-v2 searched each molecule's shapes, conformers and spins. It sought the path from random guesses with the bonds half made, and by drawing the free molecules together, and followed each saddle down on both sides. Isomers of one complex are taken to interconvert freely.", "structures": "The lowest few forms of each molecule and the lowest path's saddles were relaxed in ωB97X-D3(BJ), in def2-TZVP with def2-SVP on C and H. So were that path's intermediates, and the reactants' complex and the deepest one where the potential binds them by over 34 kJ/mol, in one whole spin. That functional also gave the harmonic vibrations (by finite differences), the dipoles, the Mayer bond orders and the Hirshfeld charges, whose free atoms are spherical, spin-restricted Hartree–Fock ones.", "energies": "Single points on those structures in def2-TZVPD, with no counterpoise correction. ωB97M-V is the main method, and each molecule has the spin that is lowest in it. Open shells are unrestricted, and so is a singlet saddle, pair's complex or molecule with a partly filled d shell, where ωB97X-D3(BJ) finds that lower. Those states were tested for stability only in that functional, from which the others start. The d⁰ molecules of Cr, Ru and Os were tested too, unless a doubt says otherwise, but are taken as open shells only where all four functionals prefer that by 8 kJ/mol or more, since exact exchange favours it. Other singlet molecules are restricted and untested. r²SCAN has no exact exchange, and usually puts barriers too low. Spin–orbit coupling is left out, but for the levels of free O, OH and halogen atoms, which are from separate first-order PBE0 runs in our DFT code.", "thermal_terms": "Ideal gases at 1 bar, of rigid rotors with unscaled harmonic vibrations, each in one conformer. The entropy of modes under about 100 cm⁻¹ is damped by Grimme's formula. All the methods share these terms.", "rates": "Transition-state theory from the free reactants over each saddle, with Eckart's tunnelling. That is in series with their meeting, as hard spheres 5 Å across, and with the products' parting, by detailed balance with such a meeting (or for a single product, with its falling apart at kT/h). They're forward rates, in the limit of high pressure, with any complex in a steady state. An error of 10 kJ/mol changes one eightfold at 300 °C. The shared entropies' error can be tenfold too, and isn't in the spread."}, "known_errors": ["Against measurements on small molecules, ωB97M-V missed three of our five marks. Its reaction enthalpies are off by 7 kJ/mol on average (8%) in 27 cases with no transition metal, which passed, and by 20 (24%) in 14 with one, which missed. Its 16 rates of abstraction are off threefold on average, which passed. Its 12 other rates are off twentyfold, and their changes between like cases by 106%, which missed. The worst are its only two of transition metals: Ti(NMe2)4 with NH3 is ten million times too slow, for no known reason, and Fe(CO)4 with H2, which changes spin, 20,000 times too fast. Its 20 activation energies are off by 7 kJ/mol (42%), which missed. In that order CCSD(T), which lacks that Ti case, is off by 6%, 16%, elevenfold, eightfold and 21%. Four more cases have no calculated rate. Nearly all the rates are of silanes and germanes, and none is of Mo, W, Ru, Rh or Ir, nor of an exchange between centres, a silylation, an addition to an oxo or a transfer of O.", "In 47 random cases with a rate, most of them small, a separate search from other random starts gave one over ten times higher in 1 (2%), by 300,000 times, and over ten times lower in 2.", "DFT refines only the potential's lowest saddle for a stage, unless that fails. "], "molecules": {"Ru(cymene)(tmm)": {"spin": "singlet", "reacting_bonds": ["C–H 1.10 Å, order 0.97"], "charges_e": ["Ru +0.34", "C -0.12"], "dipole_D": 2.53, "symmetry_number": 1}, "CH3": {"spin": "doublet", "dipole_D": 0.0, "symmetry_number": 6}, "Ru(cyclo[C(CH(CH2)(CH3))CHCHC(CH3)CHCH])(tmm)": {"spin": "doublet", "charges_e": ["Ru +0.34"], "dipole_D": 2.6, "symmetry_number": 1}, "CH4": {"spin": "singlet", "reacting_bonds": ["C–H 1.10 Å, order 1.00"], "dipole_D": 0.0, "symmetry_number": 12}}, "reaction_enthalpy_at_298_K_kJ_mol": {"ωB97M-V": -15.4, "PW6B95-D3(BJ)": -19.2, "PBE0-D3(BJ)": -17.9, "r²SCAN-D4": -17.8, "range": "3.8 kJ/mol, 22% of their mean size", "signs": "agree"}, "of_which_zero_point_kJ_mol": 0.3, "reaction_entropy_at_298_K_J_mol_K": -1.5, "ωB97M-V_reaction_free_energy_at_1_bar_kJ_mol": {"100 °C": -14.9, "200 °C": -14.8, "300 °C": -14.6, "400 °C": -14.4}, "paths": [{"whole_spin": "doublet", "tries": 224, "path": "The lowest found. A lower one may exist.", "stages": [{"saddle_between": "the reactants' complex and the products' complex, by descents on the potential, whose saddle is like this one", "imaginary_mode_cm-1": "1797i", "enthalpy_over_the_free_reactants_at_298_K_kJ_mol": {"ωB97M-V": 53.6, "PW6B95-D3(BJ)": 43.3, "PBE0-D3(BJ)": 38.5, "r²SCAN-D4": 38.0, "range": "15.6 kJ/mol, 36% of their mean size", "signs": "agree"}, "of_which_zero_point_kJ_mol": -3.5, "entropy_at_298_K_J_mol_K": -136.8, "parting": ["C–H 1.32 Å, order 0.53"], "forming": ["C–H 1.37 Å, order 0.54"], "charge_on_the_first_reactants_atoms_e": 0.02, "spin_on_them": 0.51, "structure_Å": "Ru 0.00 0.00 0.00; C 1.66 -0.58 -1.24; H 2.14 -1.53 -0.97; H 2.35 0.22 -1.51; C 0.38 -0.62 -1.89; C -0.23 0.67 -2.04; H 0.41 1.51 -2.33; H -1.26 0.72 -2.40; C -0.51 -1.62 -1.34; H -0.09 -2.59 -1.08; H -1.55 -1.63 -1.69; C -2.35 2.36 0.49; H -3.19 1.80 0.05; H -2.74 3.02 1.28; H -1.90 2.98 -0.30; C -1.32 1.42 1.06; C -1.66 0.10 1.45; H -2.68 -0.25 1.31; C -0.65 -0.80 1.93; H -0.94 -1.83 2.14; C 0.69 -0.40 2.06; C 1.79 -1.33 2.55; H 2.71 -1.01 2.03; C 2.00 -1.14 4.04; H 2.24 -0.11 4.34; H 3.08 -1.83 4.38; H 1.19 -1.55 4.66; C 1.54 -2.80 2.20; H 0.70 -3.22 2.77; H 2.43 -3.40 2.43; H 1.32 -2.91 1.12; C 1.02 0.95 1.69; H 2.07 1.26 1.72; C 0.05 1.84 1.21; H 0.34 2.84 0.88; C 4.22 -2.53 4.67; H 4.67 -2.01 5.52; H 3.88 -3.55 4.90; H 4.82 -2.47 3.76"}], "lowest_complexes_found": [{"what": "the reactants' complex", "enthalpy_over_the_free_reactants_at_298_K_kJ_mol": {"ωB97M-V": -4.9, "PW6B95-D3(BJ)": -4.3, "PBE0-D3(BJ)": -4.9, "r²SCAN-D4": -3.3, "range": "1.6 kJ/mol, of values near zero", "signs": "agree"}, "entropy_at_298_K_J_mol_K": -93.8, "parting": ["C–H 1.10 Å, order 0.96"], "forming": ["C–H 3.81 Å, order 0.00"], "charge_on_the_first_reactants_atoms_e": -0.01, "spin_on_them": 0.03}]}], "rates": {"°C": [100, 200, 300, 400], "log10_rate_constant_cm3_per_molecule_and_s": {"ωB97M-V": [-20.1, -18.9, -18.0, -17.3], "PW6B95-D3(BJ)": [-18.7, -17.7, -17.0, -16.5], "PBE0-D3(BJ)": [-18.0, -17.2, -16.6, -16.1], "r²SCAN-D4": [-18.0, -17.2, -16.5, -16.1], "range": [2.1, 1.7, 1.5, 1.2]}, "ωB97M-V_log10_chance_per_collision": [-10.8, -9.7, -8.8, -8.2], "ωB97M-V_limited_at_300_°C_by": "a saddle", "ωB97M-V_tunnelling_factor_at_the_highest_saddle": [13.0, 4.3, 2.6, 2.0]}, "run_times": ["search over shapes, conformers and spins, with the learned potential OrbMol-v2, 2 runs (34 to 35 atoms): 270 to 330 s each on 16 vCPUs (AMD EPYC).", "ωB97X-D3(BJ) relaxations and vibrations, and single points in four functionals, in PySCF, 2 runs (34 to 35 atoms): 7,254 to 9,365 s each on 16 vCPUs (AMD EPYC).", "search over shapes, conformers and spins, with the learned potential OrbMol-v2, 2 runs (4 to 5 atoms): 9 to 13 s each on 4 vCPUs (AMD EPYC, Intel Xeon).", "ωB97X-D3(BJ) relaxations and vibrations, and single points in four functionals, in PySCF, 2 runs (4 to 5 atoms): 15 to 17 s each on 4 vCPUs (AMD EPYC).", "search for a reaction's path, with the learned potential OrbMol-v2, 2 runs (39 atoms): 1,156 to 1,964 s each on 16 vCPUs (AMD EPYC, Intel Xeon).", "ωB97X-D3(BJ) saddle search and vibrations, and single points in four functionals, in PySCF (39 atoms): 12,870 s on 16 vCPUs (Intel Xeon).", "ωB97X-D3(BJ) relaxation of a complex, its vibrations, and single points in four functionals, in PySCF (39 atoms): 12,276 s on 16 vCPUs (AMD EPYC)."]}